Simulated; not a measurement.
{"series": "Zn in conducting borides, oxides and phosphides, between the sites", "what_changes": "the host", "about": "These values are gathered from the members' own records, and the series may have further members that aren't given here. A pair of members is compared in the methods that have both. The methods disagree on it if two put it in opposite orders, each by more than any stated margin, and it's otherwise too close to tell if one is within that margin. Signs are counted likewise. A percentage is null where the mean size is within the margin. Agreement between methods doesn't show that they're right.", "quantities": [{"quantity": "the solution energy from the guest's element, in eV", "methods_and_checks": [{"for": ["TiB₂", "ZrB₂", "NbB₂", "MoP", "HfB₂", "TaB₂", "IrO₂"], "about": "Calculated in the DFT code at 0 K, at r²SCAN's structures, which began from a learned potential's search. The other methods are single points. These solution energies haven't been checked against measurements."}, {"for": ["RuO₂"], "about": "The other methods are single points. These solution energies haven't been checked against measurements."}], "members": [{"member": "TiB₂", "note": "In its lowest form the guest has taken a host atom's site, and pushed that atom out. Its own record lists a doubt.", "r²SCAN": 8.92, "PBEsol": 8.77, "RPBE": 8.78, "optB86b-vdW": 8.76}, {"member": "ZrB₂", "note": "In its lowest form the guest has taken a host atom's site, and pushed that atom out. Its own record lists a doubt.", "r²SCAN": 7.45, "PBEsol": 7.6, "RPBE": 7.45, "optB86b-vdW": 7.45}, {"member": "NbB₂", "note": "In its lowest form the guest has taken a host atom's site, and pushed that atom out. Its own record lists a doubt.", "r²SCAN": 7.37, "PBEsol": 7.54, "RPBE": 7.39, "optB86b-vdW": 7.35}, {"member": "MoP", "r²SCAN": 4.48, "PBEsol": 4.55, "RPBE": 4.59, "optB86b-vdW": 4.54}, {"member": "RuO₂"}, {"member": "HfB₂", "note": "In its lowest form the guest has taken a host atom's site, and pushed that atom out. Its own record lists a doubt.", "r²SCAN": 8.48, "PBEsol": 8.51, "RPBE": 8.27, "optB86b-vdW": 8.33}, {"member": "TaB₂", "note": "In its lowest form the guest has taken a host atom's site, and pushed that atom out. Its own record lists a doubt.", "r²SCAN": 7.41, "PBEsol": 7.58, "RPBE": 7.3, "optB86b-vdW": 7.35}, {"member": "IrO₂", "r²SCAN": 1.81, "PBEsol": 2.32, "RPBE": 2.23, "optB86b-vdW": 2.16}]}, {"quantity": "the migration barrier as an interstitial, along the easiest direction, in eV", "methods_and_checks": [{"for": ["TiB₂", "ZrB₂", "NbB₂", "MoP", "HfB₂", "TaB₂", "IrO₂"], "about": "Calculated in the DFT code at 0 K, at r²SCAN's structures, which began from a learned potential's search. The other methods are single points. Interstitials' barriers in compounds haven't been checked against measurements."}, {"for": ["RuO₂"], "about": "The other methods are single points. Interstitials' barriers in compounds haven't been checked against measurements."}], "members": [{"member": "TiB₂", "note": "In its lowest form the guest has taken a host atom's site, and pushed that atom out. Its own record lists a doubt.", "r²SCAN": 1.88, "PBEsol": 1.89, "RPBE": 1.85, "optB86b-vdW": 1.79}, {"member": "ZrB₂", "note": "In its lowest form the guest has taken a host atom's site, and pushed that atom out. Its own record lists a doubt.", "r²SCAN": 3.48, "PBEsol": 3.26, "RPBE": 3.42, "optB86b-vdW": 3.36}, {"member": "NbB₂", "note": "In its lowest form the guest has taken a host atom's site, and pushed that atom out. Its own record lists a doubt.", "r²SCAN": 3.44, "PBEsol": 3.25, "RPBE": 3.3, "optB86b-vdW": 3.26}, {"member": "MoP", "r²SCAN": 1.7, "PBEsol": 1.54, "RPBE": 1.46, "optB86b-vdW": 1.55}, {"member": "RuO₂"}, {"member": "HfB₂", "note": "In its lowest form the guest has taken a host atom's site, and pushed that atom out. Its own record lists a doubt.", "r²SCAN": 3.51, "PBEsol": 3.31, "RPBE": 3.5, "optB86b-vdW": 3.4}, {"member": "TaB₂", "note": "In its lowest form the guest has taken a host atom's site, and pushed that atom out. Its own record lists a doubt.", "r²SCAN": 4.02, "PBEsol": 3.81, "RPBE": 3.89, "optB86b-vdW": 3.8}, {"member": "IrO₂", "note": "Its own record lists a doubt.", "r²SCAN": 0.16, "PBEsol": 0.16, "RPBE": 0.15, "optB86b-vdW": 0.15}]}]}